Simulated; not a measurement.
{"material": "I-42d ZnSiAs₂(110) on Pm-3m RbHgF₃(110)", "family": "junctions of semiconductors and insulators", "design": {"substrate": "RbHgF3", "film": "ZnSiAs2", "fit": 1}, "method": "One abrupt interface between two stoichiometric slabs in vacuum, at 0 K, with the film strained to the substrate. Indices are on the axes of each space group's standard setting. Each crystal was relaxed beforehand in r²SCAN+rVV10 in VASP. The learned potential PET-MAD ranked its faces and endings, and with D3 chose the arrangement, and but for magnetic metals and some other magnets set the film's thinning and inner displacements and each slab's far face, which DFT holds as they are. r²SCAN+rVV10 in our DFT code (PAW, 480 eV, dipole correction) relaxed up to 6 Å on each side of the interface, and the same atoms of each slab alone, for up to three pairs of endings. The values are those of the pair with the highest work of separation less the cost of its two cuts, which is the potential's less what the bare slabs gain in DFT. Band edges are those of the unstrained bulk crystals in HSE06, plus any spin–orbit shift from r²SCAN in VASP, lined up by the atoms' potentials in each slab's middle, and followed to the interface along any field there.", "check_against_measurements": {"summary": "The valence offsets were compared with published measurements on 103 pairs, whatever face was measured, and the conduction offsets on 40, many of them derived from measured gaps. They were 0.91 and 0.93 eV off (root mean square). Half of the valence offsets were within 0.38 eV, but 19 missed by over 1 eV, and the worst by 3.9 eV. Sorted afterwards, those with a face that is said to be made neutral by a partly filled plane, or with a warning of a field, did no better than predicting no change, and those with a gap of over 6 eV were about 1.2 eV off. The work and the dipole are unchecked. About a fifth of the library was added after this comparison: most of its magnets, ordered alloys and semimetals, every crystal of over 24 atoms, and those with Pr, Nd or a noble gas.", "properties": {"valence offset": {"bar": "missed, with a mean error in a change of 0.92 eV, against a bar of 0.35 and 1.76 for predicting no change", "least_change_taken_as_resolved": "0.95 eV"}, "conduction offset": {"bar": "missed, with a mean error in a change of 0.70 eV, against a bar of 0.35 and 1.42 for predicting no change", "least_change_taken_as_resolved": "0.95 eV"}}}, "known_limit": "Our DFT code often warns that a k-mesh, which is shifted off Γ, lacks the crystal's symmetry. For 107 bulk crystals with that warning, the HSE06 gaps were within 0.1 eV of VASP's. Its effect on the slabs is untested.", "warnings": ["Nothing tests how far the two crystals would react in time, or whether this interface could be grown. Other faces, endings or oxygen contents can give very different values."], "caution": "Some of these results are doubtful; see the notes after them.", "substrate": {"formula": "RbHgF3", "space_group": "Pm-3m", "lattice_lengths_A": [4.53, 4.53, 4.53], "face": "(110)", "cells_in_the_ending": 1, "outer_planes_before_relaxing": "F, RbHgF at 1.6 Å (the cut goes through a plane of F₂, and leaves it partly filled, with F)", "on_the_relaxed_bare_face": "each element's outermost atom lies at a depth of 0.0 Å for F, 1.2 Å for Hg and 1.2 Å for Rb", "hse06_gap_eV": 2.22, "r2scan_rvv10_gap_without_spin_orbit_coupling_eV": 1.08, "spin_orbit_coupling_included": true, "bare_ionisation_energy_eV": 7.3, "bare_electron_affinity_eV": 5.08}, "film": {"formula": "ZnSiAs2", "space_group": "I-42d", "lattice_lengths_A": [5.592, 5.592, 10.902], "face": "(110)", "cells_in_the_ending": 1, "outer_planes_before_relaxing": "ZnSiAs₂, ZnSiAs₂ at 2.0 Å", "on_the_relaxed_bare_face": "each element's outermost atom lies at a depth of 0.0 Å for As, 0.8 Å for Zn and 0.9 Å for Si", "note": "The lattice lengths are the unstrained crystal's, and the bare levels the strained film's.", "hse06_gap_eV": 1.69, "r2scan_rvv10_gap_without_spin_orbit_coupling_eV": 1.37, "spin_orbit_coupling_included": true, "bare_ionisation_energy_eV": 5.39, "bare_electron_affinity_eV": 3.69}, "fit": "2 cells of ZnSiAs₂(110) on 3 of RbHgF₃(110), with [1-10] along [1-11], in 87.0 Å² and 201 atoms; the film is strained by +1.8% and −0.8% in the plane and −0.4% along its normal", "values": {"valence_offset_eV": 2.05, "conduction_offset_eV": 1.52, "work_of_separation_J_per_m2": 1.57, "shortest_distance_across_A": 1.63, "interface_dipole_eV": 0.14, "alignment": "staggered (type II), with the lower conduction edge in RbHgF₃ and the higher valence edge in ZnSiAs₂"}, "standard_errors": {"valence_offset_eV": 0.2, "conduction_offset_eV": 0.2, "interface_dipole_eV": 0.2}, "definitions": {"valence_offset_eV": "The film's valence edge less the substrate's.", "conduction_offset_eV": "The film's conduction edge less the substrate's.", "work_of_separation_J_per_m2": "The energy to part the interface into two relaxed slabs, with the film still strained.", "shortest_distance_across_A": "The shortest distance between an atom of the substrate and one of the film.", "interface_dipole_eV": "How far joining raises the film's levels against the substrate's, from where a common vacuum level puts them.", "standard_errors": "Rough allowances for tied endings, a field in a slab, charge in r²SCAN's bands or a semimetal's gap on the k-mesh. They aren't statistical, and leave out the method's own error."}, "search": ["the learned potential PET-MAD, with D3's dispersion, relaxed 32 placings, and has a work of separation of 1.60 J/m² for this one", "RbHgF₃ ends, before relaxing and in one cell of its face, in F, RbHgF at 1.6 Å (the cut goes through a plane of F₂, and leaves it partly filled, with F)", "ZnSiAs₂ ends, before relaxing and in one cell of its face, in ZnSiAs₂, ZnSiAs₂ at 2.0 Å"], "other_endings": [], "bonding": "shortest distance across 1.63 Å (Si–F, the film's atom first); contacts within 1.17 times their covalent radii and 0.7 Å of both atoms' shortest: Si–F 2.3 per nm² at 1.63–1.65 Å, Zn–F 2.3 per nm² at 1.95–1.97 Å, As–Hg 2.3 per nm² at 2.48–2.57 Å, As–Rb 2.3 per nm² at 3.29–3.55 Å", "structure": {"cell_A": [[4.53, 6.406, 0.0], [-9.059, 6.406, 0.0], [0.0, 0.0, 60.48]], "symbols": "F Rb Hg F F F Rb Hg F F F Rb Hg F F F Rb Hg F F F Rb Hg F F F Rb Hg F F F Rb Hg F F F Rb Hg F F F Rb Hg F F F Rb Hg F F F Rb Hg F F F Rb Hg F F F Rb Hg F F F Rb Hg F F F Rb Hg F F F Rb Hg F F F Rb Hg F F F Rb Hg F F F Rb Hg F F F Rb Hg F F F Rb Hg F F As Zn Si As As Zn Si As As Zn Si As As Zn Si As As Zn Si As As Zn Si As As Zn Si As As Zn Si As As Zn Si As As Zn Si As As Zn Si As As Zn Si As As Zn Si As As Zn Si As As Zn Si As As Zn Si As As Zn Si As As Zn Si As As Zn Si As As Zn Si As As Zn Si As As Zn Si As As Zn Si As As Zn Si As", "substrate_atoms": 105, "positions_from_the_learned_potential_A": [[-2.27, 11.1, 7.81], [-4.53, 5.85, 9.08], [-2.26, 9.37, 8.95], [-4.53, 9.27, 9.46], [-2.26, 7.43, 9.84], [-2.28, 10.94, 10.81], [-4.54, 9.68, 12.24], [-2.26, 6.44, 12.0], [-4.53, 6.58, 12.12], [-2.26, 11.21, 13.64], [-2.26, 8.01, 13.64], [-4.53, 6.41, 15.24], [-2.26, 9.61, 15.24], [-4.53, 9.61, 15.24], [-2.26, 8.01, 16.84], [-2.26, 11.21, 16.84], [-4.53, 9.61, 18.45], [-2.26, 6.41, 18.45], [-4.53, 6.41, 18.45], [-2.26, 11.21, 20.05], [-2.26, 8.01, 20.05], [-4.53, 6.41, 21.65], [-2.26, 9.61, 21.65], [-4.53, 9.61, 21.65], [-2.26, 8.01, 23.25], [-2.26, 11.21, 23.25], [-4.62, 9.78, 24.56], [-2.28, 6.37, 24.88], [-4.56, 6.33, 24.68], [-2.61, 11.14, 26.33], [-2.26, 6.77, 27.09], [-4.83, 5.82, 27.38], [-2.35, 9.05, 27.62], [-4.35, 8.67, 27.04], [-1.58, 10.49, 29.2], [2.26, 4.7, 7.81], [-4.53, 12.25, 9.08], [-6.79, 9.37, 8.95], [0.0, 2.86, 9.46], [-6.79, 7.43, 9.84], [2.25, 4.53, 10.81], [-0.01, 3.27, 12.24], [-6.79, 6.44, 12.0], [0.0, 0.18, 12.12], [2.26, 4.8, 13.64], [-6.79, 8.01, 13.64], [0.0, 0.0, 15.24], [2.26, 3.2, 15.24], [0.0, 3.2, 15.24], [-6.79, 8.01, 16.84], [2.26, 4.8, 16.84], [0.0, 3.2, 18.45], [-6.79, 6.41, 18.45], [0.0, 0.0, 18.45], [2.26, 4.8, 20.05], [-6.79, 8.01, 20.05], [0.0, 0.0, 21.65], [2.26, 3.2, 21.65], [0.0, 3.2, 21.65], [-6.79, 8.01, 23.25], [2.26, 4.8, 23.25], [-0.04, 3.15, 24.65], [-6.82, 6.47, 24.86], [-0.0, 0.14, 24.68], [2.49, 4.67, 26.57], [-7.13, 8.07, 26.8], [-4.53, 12.72, 27.67], [-6.35, 9.48, 28.37], [0.49, 3.93, 29.06], [2.43, 6.74, 29.54], [-2.27, 4.7, 7.81], [0.0, 5.85, 9.08], [-2.26, 2.96, 8.95], [0.0, 9.27, 9.46], [2.27, 7.43, 9.84], [-2.28, 4.53, 10.81], [-4.54, 3.27, 12.24], [2.27, 6.44, 12.0], [0.0, 6.58, 12.12], [-2.26, 4.8, 13.64], [-2.26, 1.6, 13.64], [0.0, 6.41, 15.24], [-2.26, 3.2, 15.24], [0.0, 9.61, 15.24], [-2.26, 1.6, 16.84], [-2.26, 4.8, 16.84], [0.0, 9.61, 18.45], [2.26, 6.41, 18.45], [0.0, 6.41, 18.45], [-2.26, 4.8, 20.05], [-2.26, 1.6, 20.05], [0.0, 6.41, 21.65], [-2.26, 3.2, 21.65], [0.0, 9.61, 21.65], [-2.26, 1.6, 23.25], [-2.26, 4.8, 23.25], [-4.48, 3.19, 24.44], [2.28, 6.39, 24.89], [0.01, 6.32, 24.74], [-2.33, 4.18, 26.15], [2.47, 7.83, 26.72], [0.31, 6.18, 27.51], [-2.65, 3.31, 28.1], [-0.24, 9.07, 27.11], [-4.15, 6.94, 29.64], [2.89, 6.74, 52.67], [-1.84, 7.67, 51.86], [-4.07, 4.66, 51.83], [-1.6, 10.08, 52.37], [-2.64, 3.49, 50.4], [1.96, 7.43, 50.45], [-2.67, 10.71, 50.36], [-0.36, 6.67, 50.25], [-1.55, 9.89, 48.4], [-3.78, 4.28, 48.35], [-1.5, 7.52, 48.35], [3.06, 6.74, 48.34], [-0.34, 6.74, 46.44], [-2.63, 10.7, 46.4], [1.9, 7.5, 46.4], [-2.66, 3.46, 46.35], [3.0, 6.66, 44.48], [-1.5, 7.5, 44.43], [-3.76, 4.3, 44.43], [-1.47, 9.94, 44.38], [-2.61, 3.54, 42.51], [1.9, 7.5, 42.46], [-2.63, 10.7, 42.46], [-0.39, 6.66, 42.41], [-1.53, 9.86, 40.54], [-3.76, 4.3, 40.49], [-1.5, 7.5, 40.49], [3.06, 6.74, 40.44], [-0.34, 6.74, 38.57], [-2.63, 10.7, 38.52], [1.9, 7.5, 38.52], [-2.66, 3.46, 38.47], [3.0, 6.66, 36.6], [-1.5, 7.5, 36.55], [-3.76, 4.3, 36.56], [-1.47, 9.94, 36.51], [-2.63, 3.55, 34.59], [1.89, 7.51, 34.61], [-2.63, 10.71, 34.59], [-0.39, 6.68, 34.57], [-1.58, 9.86, 32.65], [-3.82, 4.3, 32.51], [-1.51, 7.49, 32.64], [3.06, 6.7, 32.66], [-0.45, 6.83, 30.67], [-0.33, 4.35, 30.74], [1.79, 7.49, 30.87], [-2.55, 3.38, 30.58], [-3.91, 6.74, 52.67], [0.42, 1.26, 51.86], [2.73, 4.66, 51.83], [0.67, 3.68, 52.37], [-4.91, 9.9, 50.4], [-4.83, 7.43, 50.45], [-0.41, 4.3, 50.36], [-7.16, 6.67, 50.25], [0.71, 3.48, 48.4], [3.01, 4.28, 48.35], [0.77, 1.11, 48.35], [-3.74, 6.74, 48.34], [-7.14, 6.74, 46.44], [-0.37, 4.3, 46.4], [-4.9, 7.5, 46.4], [-4.92, 9.86, 46.35], [-3.79, 6.66, 44.48], [0.77, 1.09, 44.43], [3.03, 4.3, 44.43], [0.79, 3.53, 44.38], [-4.87, 9.94, 42.51], [-4.9, 7.5, 42.46], [-0.37, 4.3, 42.46], [-7.19, 6.66, 42.41], [0.74, 3.46, 40.54], [3.03, 4.3, 40.49], [0.77, 1.1, 40.49], [-3.74, 6.74, 40.44], [-7.14, 6.74, 38.57], [-0.37, 4.3, 38.52], [-4.9, 7.5, 38.52], [-4.92, 9.86, 38.47], [-3.79, 6.66, 36.6], [0.77, 1.09, 36.55], [3.03, 4.3, 36.56], [0.79, 3.53, 36.51], [-4.87, 9.92, 34.63], [-4.92, 7.49, 34.62], [-0.37, 4.31, 34.58], [-7.2, 6.67, 34.56], [0.78, 3.47, 32.71], [-6.0, 10.68, 32.57], [0.76, 1.11, 32.62], [-3.75, 6.72, 32.67], [-7.19, 6.9, 30.65], [-2.7, 10.87, 30.72], [-4.95, 7.62, 30.89], [-4.96, 9.9, 30.48]], "relaxed_positions_A": [[-2.27, 11.1, 7.81], [-4.53, 5.85, 9.08], [-2.26, 9.37, 8.95], [-4.53, 9.27, 9.46], [-2.26, 7.43, 9.84], [-2.28, 10.94, 10.81], [-4.54, 9.68, 12.24], [-2.26, 6.44, 12.0], [-4.53, 6.58, 12.12], [-2.26, 11.21, 13.64], [-2.26, 8.01, 13.64], [-4.53, 6.41, 15.24], [-2.26, 9.61, 15.24], [-4.53, 9.61, 15.24], [-2.26, 8.01, 16.84], [-2.26, 11.21, 16.84], [-4.53, 9.61, 18.45], [-2.26, 6.41, 18.45], [-4.53, 6.41, 18.45], [-2.26, 11.21, 20.05], [-2.26, 8.01, 20.05], [-4.53, 6.41, 21.65], [-2.26, 9.61, 21.65], [-4.53, 9.61, 21.65], [-2.26, 8.01, 23.25], [-2.26, 11.21, 23.25], [-4.61, 9.78, 24.59], [-2.29, 6.35, 24.89], [-4.58, 6.32, 24.6], [-2.63, 11.14, 26.32], [-2.25, 6.9, 27.01], [-4.81, 5.81, 27.36], [-2.43, 9.08, 27.81], [-4.35, 8.63, 27.02], [-1.48, 10.48, 29.2], [2.26, 4.7, 7.81], [-4.53, 12.25, 9.08], [-6.79, 9.37, 8.95], [0.0, 2.86, 9.46], [-6.79, 7.43, 9.84], [2.25, 4.53, 10.81], [-0.01, 3.27, 12.24], [-6.79, 6.44, 12.0], [0.0, 0.18, 12.12], [2.26, 4.8, 13.64], [-6.79, 8.01, 13.64], [0.0, 0.0, 15.24], [2.26, 3.2, 15.24], [0.0, 3.2, 15.24], [-6.79, 8.01, 16.84], [2.26, 4.8, 16.84], [0.0, 3.2, 18.45], [-6.79, 6.41, 18.45], [0.0, 0.0, 18.45], [2.26, 4.8, 20.05], [-6.79, 8.01, 20.05], [0.0, 0.0, 21.65], [2.26, 3.2, 21.65], [0.0, 3.2, 21.65], [-6.79, 8.01, 23.25], [2.26, 4.8, 23.25], [-0.05, 3.13, 24.77], [-6.83, 6.47, 24.89], [-0.01, 0.12, 24.61], [2.47, 4.68, 26.45], [-7.15, 8.05, 26.71], [-4.56, 12.72, 27.66], [-6.36, 9.45, 28.38], [0.46, 3.89, 28.94], [2.42, 6.76, 29.49], [-2.27, 4.7, 7.81], [0.0, 5.85, 9.08], [-2.26, 2.96, 8.95], [0.0, 9.27, 9.46], [2.27, 7.43, 9.84], [-2.28, 4.53, 10.81], [-4.54, 3.27, 12.24], [2.27, 6.44, 12.0], [0.0, 6.58, 12.12], [-2.26, 4.8, 13.64], [-2.26, 1.6, 13.64], [0.0, 6.41, 15.24], [-2.26, 3.2, 15.24], [0.0, 9.61, 15.24], [-2.26, 1.6, 16.84], [-2.26, 4.8, 16.84], [0.0, 9.61, 18.45], [2.26, 6.41, 18.45], [0.0, 6.41, 18.45], [-2.26, 4.8, 20.05], [-2.26, 1.6, 20.05], [0.0, 6.41, 21.65], [-2.26, 3.2, 21.65], [0.0, 9.61, 21.65], [-2.26, 1.6, 23.25], [-2.26, 4.8, 23.25], [-4.48, 3.19, 24.47], [2.27, 6.39, 24.88], [-0.0, 6.32, 24.64], [-2.41, 4.25, 26.13], [2.48, 7.87, 26.6], [0.29, 6.19, 27.48], [-2.74, 3.27, 28.1], [-0.31, 9.07, 27.06], [-4.09, 6.91, 29.61], [2.91, 6.74, 52.64], [-1.82, 7.67, 51.84], [-4.05, 4.66, 51.81], [-1.58, 10.08, 52.34], [-2.62, 3.49, 50.37], [1.98, 7.43, 50.42], [-2.65, 10.71, 50.33], [-0.34, 6.67, 50.23], [-1.53, 9.89, 48.38], [-3.76, 4.28, 48.32], [-1.47, 7.52, 48.33], [3.08, 6.74, 48.31], [-0.32, 6.74, 46.42], [-2.61, 10.7, 46.37], [1.92, 7.5, 46.37], [-2.64, 3.46, 46.32], [3.02, 6.66, 44.45], [-1.48, 7.5, 44.4], [-3.74, 4.3, 44.41], [-1.45, 9.94, 44.35], [-2.59, 3.54, 42.48], [1.92, 7.5, 42.43], [-2.61, 10.7, 42.44], [-0.37, 6.66, 42.39], [-1.51, 9.87, 40.51], [-3.74, 4.3, 40.46], [-1.48, 7.5, 40.47], [3.08, 6.74, 40.42], [-0.32, 6.74, 38.55], [-2.61, 10.7, 38.5], [1.92, 7.5, 38.5], [-2.64, 3.46, 38.45], [3.02, 6.66, 36.58], [-1.48, 7.5, 36.53], [-3.74, 4.3, 36.53], [-1.45, 9.94, 36.48], [-2.59, 3.55, 34.56], [1.92, 7.51, 34.58], [-2.61, 10.72, 34.57], [-0.36, 6.67, 34.53], [-1.55, 9.86, 32.65], [-3.79, 4.3, 32.5], [-1.49, 7.48, 32.61], [3.1, 6.7, 32.61], [-0.46, 6.85, 30.62], [-0.29, 4.37, 30.67], [1.8, 7.48, 30.83], [-2.51, 3.38, 30.57], [-3.88, 6.74, 52.64], [0.45, 1.26, 51.84], [2.75, 4.66, 51.81], [0.69, 3.68, 52.34], [-4.88, 9.9, 50.37], [-4.81, 7.43, 50.42], [-0.38, 4.3, 50.33], [-7.14, 6.67, 50.23], [0.73, 3.48, 48.38], [3.04, 4.28, 48.32], [0.79, 1.11, 48.33], [-3.72, 6.74, 48.31], [-7.11, 6.74, 46.42], [-0.34, 4.3, 46.37], [-4.87, 7.5, 46.37], [-4.9, 9.86, 46.32], [-3.77, 6.66, 44.45], [0.79, 1.09, 44.4], [3.05, 4.3, 44.41], [0.81, 3.54, 44.35], [-4.85, 9.94, 42.48], [-4.87, 7.5, 42.43], [-0.34, 4.3, 42.44], [-7.16, 6.66, 42.39], [0.76, 3.46, 40.51], [3.05, 4.3, 40.46], [0.79, 1.1, 40.47], [-3.72, 6.74, 40.42], [-7.11, 6.74, 38.55], [-0.34, 4.3, 38.5], [-4.87, 7.5, 38.5], [-4.9, 9.86, 38.45], [-3.77, 6.66, 36.58], [0.79, 1.09, 36.53], [3.05, 4.3, 36.53], [0.81, 3.54, 36.48], [-4.84, 9.94, 34.6], [-4.91, 7.51, 34.62], [-0.33, 4.31, 34.55], [-7.19, 6.67, 34.51], [0.8, 3.47, 32.65], [-5.96, 10.68, 32.53], [0.8, 1.11, 32.57], [-3.72, 6.72, 32.67], [-7.15, 6.94, 30.57], [-2.63, 10.92, 30.75], [-4.89, 7.59, 30.86], [-4.87, 9.88, 30.43]], "largest_force_eV_per_A": 0.02}, "notes_on_the_results": {"warnings": ["RbHgF₃'s bare levels, and so the dipole, are those of its partly filled plane, and may be far from a real surface's. So may the line-up, where the crystals hardly bond.", "In r²SCAN's narrower gaps the two crystals' bands overlap, so charge that passes between them may make the offsets too small.", "The joined cell has rearranged, moving an atom of F in RbHgF₃ by 2.8 Å, and another search could end elsewhere.", "The crystals have begun to react or mix, and the values include that. These atoms have lost at least half of their shortest bonds to their own crystal, and are bonded to the other: 1 F of RbHgF₃ (from Hg to Zn) and 2 F of RbHgF₃ (from Hg to Si)."]}, "run_times": ["structure search with the learned potential PET-MAD and D3 (201 atoms): 748 s on 16 vCPUs (AMD EPYC).", "r²SCAN+rVV10 potentials and edges of a bulk crystal in our DFT code, 2 runs (5 to 8 atoms): 4 to 8 s each on 16 vCPUs (AMD EPYC).", "HSE06 band edges of a bulk crystal in our DFT code, 2 runs (5 to 8 atoms): 5 to 18 s each on 16 vCPUs (AMD EPYC, Intel Xeon).", "r²SCAN+rVV10 relaxation of a slab in our DFT code, 3 runs (96 to 201 atoms): 62 to 585 s each on 16 vCPUs (AMD EPYC).", "r²SCAN+rVV10 single point of a slab in our DFT code, 3 runs (96 to 201 atoms): 77 to 426 s each on 16 vCPUs (AMD EPYC)."]}